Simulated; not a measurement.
{"film": "amorphous In–Ga–Zn oxide (In:Ga:Zn = 5:1:3)", "defect": "one added O", "series": "Added O atoms in amorphous In–Ga–Zn oxide (In:Ga:Zn = 5:1:3), from site to site", "method": "Plane-wave PAW DFT in our DFT code, at the one k-point (¼, ¼, ¼) and at the film's own fixed lattice. r²SCAN found the structures, with the middle of a smooth cutoff at 330 eV in the searches and then at 540 eV. HSE06, DD-PBE0 and HISS are single points at those structures, at 510 eV. DD-PBE0 has 1/ε∞ = 0.255 of exact exchange, by the film's calculated ε∞, and HISS is a double range-separated hybrid. An even number of electrons was relaxed without spin, and then tested for a lower magnetic state in r²SCAN, but in the hybrids only at a peroxide's saddles with a narrow gap. \"HSE06, relaxed\" is no single point, but has each structure converged again in HSE06. At each charge DFT relaxed starting structures about the site. Where a first round of those gave a form of the wanted sort, with an even number of electrons, a learned potential proposed more. The lowest form of that sort was taken, which needn't be the lowest in the cell. Where hops were searched, it then settled, step by step, into any lower minimum that it reaches with its charge kept, either over less than 0.2 eV or, if that minimum is no hop away, by a way no higher than its lowest hop. The film wasn't annealed about it. At −2 the added O is an oxide ion like the rest, and is taken to be the one that is left over when all O are matched to the perfect film's sites by the least movement. At 0 two O are bonded, as a peroxide. The first starts lay within about 3.5 Å of the chosen O, and were followed wherever they relaxed to. The charge −1, which has one hole within 4.2 Å of the added O, was searched from their forms. A single hole counts as trapped if two atoms have at least 0.45 of its spin in r²SCAN, by Hirshfeld's moments. r²SCAN tends to spread a hole, and to distort the film too little about it. It may find none where a hybrid would, and the hybrids' single points may bind one too weakly. That, or a missed form, would make the correlation energy U too low. So a hole was also relaxed in HSE06 directly, with the metals pushed back from one O near the defect, and the spin set there. It began from r²SCAN's lowest minimum, or from the form with no hole, and r²SCAN's starts may include its result. In \"HSE06, relaxed\", levels and comparisons between sites take the lower of the two forms, unless that hole went over 4.2 Å away. Where it's over 0.1 eV the lower, those comparisons leave out the other methods' values that involve this charge, as a film's means always do. They leave out those values in every method where HSE06's hole didn't stay at the defect, and r²SCAN's lies over 0.2 eV above one that spread or went elsewhere. A hop moves the defect by over 1.5 Å, or changes which anions are bonded to each other. It keeps its charge all the way, and in r²SCAN has a barrier back of at least 0.15 eV. Ways on which the charge leaves for a band weren't aimed at, and don't count. An oxide ion often moves by pushing on the next, so any O within 3 Å of it may make that move. But where the spare's own place moves no more than 1.5 Å, it's called a rearrangement, and isn't ranked among the ion's hops. A peroxide's paths were searched without spin, so a lower one on which its two holes part would be missed. A hop's barrier is r²SCAN's highest saddle over the start, with no zero-point energy or correction for images. Where it has several, those within 0.1 eV of that one were tested too, and some lower ones, as where its prefactor is large. So was every saddle at which a peroxide's bond is over 1.6 Å long, or shared with a third O, as the hybrids raise those. Its rate adds the waiting time over any of them that lengthens the wait by a quarter or more in some method. An untested one may still be the slowest. A rate is along that one way, and counts no time in any minimum but the start. A hop's end may fall further. A single hop may be undone, so these aren't the activation energies of diffusion. Climbing-image nudged elastic bands (NEBs) ran towards the likeliest neighbouring minima. A saddle was sought at each hump, and any that converged was relaxed down both sides, until saddles, or NEBs with no hump, joined the two ends, or a few rounds had run. The lowest hops found are given, with each sort of end in turn. Rates are from harmonic transition-state theory with quantum modes and no thermal expansion, times Skodje and Truhlar's tunnelling factor for a parabolic barrier. A prefactor is one saddle's rate divided by exp(−barrier/kT), so it includes the zero-point energy, which the barrier leaves out. Every method's rate has r²SCAN's prefactor, in which any other mode within 15 cm⁻¹ of zero counts as 15. The modes are the whole cell's, at the lower cutoff. Structures and charges are r²SCAN's. A way that was still unjoined after a few rounds of NEBs was dropped, unless those put it under every joined hop, in which case more were run. In, Ga and Zn count as bonded to O, F or N within 2.65, 2.35 and 2.5 Å, and to Cl within 0.35 more. Two anions are bonded within 2.1 Å, or 2.3 with Cl. A metal's count of O leaves out an added O₂. Its bond to O is broken or made if it passes that length by 0.15 Å on both sides.", "film's_making": "The film is modelled by 6 cubic, periodic and stoichiometric cells of 168 atoms, with no surface and no hydrogen of their own. A learned potential cooled each from a melt, at 10 K/ps from 1,900 to 700 K, at no pressure. 2 more of this film's cells were dropped for beginning to crystallise. r²SCAN relaxed the cells to zero pressure, though a cube keeps a shear stress of about 1 GPa, and aged them: it put a vacancy (neutral, and +2) or a proton at each O, or a hydride beside each metal atom, relaxed, undid that and relaxed again, and kept any form that was over 0.04 eV lower with no O–O or metal–metal bond. A wider search can still find lower ones. A sputtered or ALD film isn't made so, and its structure may differ.", "known_errors": "At 14 sites of seven such defects in two compositions, r²SCAN's search was repeated with about twice the starts and paths. Two, of F and Cl in an O's place, found lower starts and hadn't ended. Of the others' 14 lowest barriers, eight stayed within 0.05 eV, and six fell, by 3 to 23%, so a lower hop is often missed. Converged again in cells four times as large, in r²SCAN at the lower cutoff, 13 barriers moved by 0.06 eV (root mean square; 4% of their mean), and one of them by about 20%. Another, which moves 26 atoms, didn't converge there. At the same structures, 94 r²SCAN barriers, none of them O₂'s, differed in VASP by 0.05 eV (root mean square; 4% of their mean), and the oxide ion's by 9%. Against the RPA at the same structures, 131 barriers of F, Cl, N₂ and the oxide ion differed by 8% in r²SCAN, 4% in HSE06, 5% in DD-PBE0 and 14% in HISS (root mean squares, over their mean of 1.3 eV). But 31 of a peroxide were on average 5% under the RPA's in r²SCAN, and 28% over it in HSE06, 33% in DD-PBE0 and 55% in HISS. These defects' prefactors weren't tested, and nor was the harmonic approximation.", "lab_check": "We know of no measured barrier or rate that is surely this defect's, so these values are unchecked.", "cell": {"atoms": "In40 Ga8 Zn24 O96", "side_Å": 12.96, "film's_density_g/cm³": 6.31}, "site": "cell 3, site 114, an O that was chosen at random, apart from its cell's others", "charges": [{"charge": "−2", "start": {"it_is": "an oxide ion", "its_anions": [{"atom": "O", "its_metals_(and_how_many_O_each_has)": "Ga at 1.91 Å (5 O), Zn at 1.92 Å (4 O), In at 2.13 Å (6 O)", "Bader_charge_e": -1.31}]}, "other_charges'_lowest_forms,_with_electrons_at_the_conduction_edge": {"0": {"away_Å": 6.5, "over_this_start,_with_that_move_but_no_barrier_eV": {"r²SCAN": 1.42, "HSE06": 1.55, "DD-PBE0": 2.19, "HISS": 2.24, "HSE06, relaxed": 1.67}}, "−1": {"away_Å": 0.1, "over_this_start,_with_that_move_but_no_barrier_eV": {"r²SCAN": 0.79, "HSE06": 1.3, "DD-PBE0": 1.63, "HISS": 1.82, "HSE06, relaxed": 1.17}}}, "search": "89 relaxations at neighbouring places, 69 NEBs and 79 saddles, some of which may be the same", "hops": [{"hop": "the spare oxide ion moves on", "the_spare's_place_moves,_whichever_O_takes_it,_by_Å": 3.81, "saddles_on_the_way": 1, "film's_change": {"furthest_move": "O by 1.65 Å", "move_over_0.5_Å": "9 O, 1 In and 1 Zn", "bonds_broken": "4 In–O, 1 Ga–O and 2 Zn–O", "bonds_made": "5 In–O and 3 Zn–O"}, "saddle": {"its_unstable_mode_moves_most": "O", "moving_O's_metals": "Zn at 2.01 Å (4 O), In at 2.12 Å (5 O), In at 2.23 Å (6 O)", "atoms_within_3.5_Å_of_the_moving_O_xyz": "O 0.00 0.00 0.00; Zn 1.37 -1.01 1.07; In -0.63 -1.33 -1.53; In -0.64 2.10 -0.39; In 2.09 0.33 -1.60; O 2.21 -1.62 -0.58; O 0.81 1.93 -1.92; In -1.15 -0.35 2.69; O -2.64 1.43 -0.45; O 0.50 -1.58 2.67; O 2.74 0.17 1.70; O 0.87 -0.61 -3.08; O -1.73 -0.11 -2.80; O 0.38 1.46 2.96; Zn 2.01 1.93 1.90; O -2.05 -2.65 -0.65; O 1.47 3.13 0.50", "imaginary_wavenumber_cm⁻¹": 56}, "end": {"it_is": "an oxide ion", "its_anions": [{"atom": "O", "its_metals_(and_how_many_O_each_has)": "Zn at 2.00 Å (4 O), Zn at 2.02 Å (4 O), In at 2.14 Å (6 O), In at 2.17 Å (6 O)", "Bader_charge_e": -1.3}]}, "end_over_the_start_eV": {"r²SCAN": 0.02, "HSE06": 0.0, "DD-PBE0": 0.0, "HISS": -0.11, "HSE06, relaxed": 0.05}, "barrier_eV": {"r²SCAN": 0.8, "HSE06": 0.78, "DD-PBE0": 0.78, "HISS": 0.64, "HSE06, relaxed": 0.83}, "barrier's_range_across_methods": {"eV": 0.19, "percent_of_their_mean": 24}, "zero-point_change_eV": 0.02, "rates": {"100 °C": {"prefactor_THz": 3.4, "log10_of_the_rate_per_second": {"r²SCAN": 1.8, "HSE06": 1.9, "DD-PBE0": 2.0, "HISS": 3.9, "HSE06, relaxed": 1.3}, "range_in_decades": 2.5}, "250 °C": {"prefactor_THz": 4.3, "log10_of_the_rate_per_second": {"r²SCAN": 5.0, "HSE06": 5.1, "DD-PBE0": 5.1, "HISS": 6.4, "HSE06, relaxed": 4.6}, "range_in_decades": 1.8}, "400 °C": {"prefactor_THz": 4.7, "log10_of_the_rate_per_second": {"r²SCAN": 6.7, "HSE06": 6.8, "DD-PBE0": 6.8, "HISS": 7.9, "HSE06, relaxed": 6.5}, "range_in_decades": 1.4}}}, {"hop": "the spare oxide ion moves on", "the_spare's_place_moves,_whichever_O_takes_it,_by_Å": 6.79, "saddles_on_the_way": 4, "film's_change": {"furthest_move": "O by 2.24 Å", "move_over_0.5_Å": "7 O, 2 Zn and 1 In", "bonds_broken": "5 In–O, 1 Ga–O and 5 Zn–O", "bonds_made": "5 In–O and 6 Zn–O"}, "saddle": {"its_unstable_mode_moves_most": "O", "moving_O's_metals": "In at 2.02 Å (5 O), In at 2.06 Å (6 O)", "atoms_within_3.5_Å_of_the_moving_O_xyz": "O 0.00 0.00 0.00; In -1.28 0.69 -1.40; In 2.05 0.01 0.24; O -1.97 0.23 1.83; In -0.30 1.35 2.33; Zn 0.36 -2.70 -0.11; O -2.59 -1.01 -0.93; O 2.27 0.01 -1.93; O 1.72 0.43 2.40; O 2.21 -2.10 0.59; Zn 1.06 -1.20 -2.67; O 2.37 2.10 -0.14; O -0.26 -2.54 -2.06; In -2.70 -1.59 1.24; O 0.05 2.22 -2.54", "imaginary_wavenumber_cm⁻¹": 129}, "end": {"it_is": "an oxide ion", "its_anions": [{"atom": "O", "its_metals_(and_how_many_O_each_has)": "Zn at 1.95 Å (4 O), In at 2.05 Å (6 O), Zn at 2.15 Å (5 O), In at 2.17 Å (6 O)", "Bader_charge_e": -1.27}]}, "end_over_the_start_eV": {"r²SCAN": 0.87, "HSE06": 0.81, "DD-PBE0": 0.81, "HISS": 0.69, "HSE06, relaxed": 0.85}, "barrier_eV": {"r²SCAN": 1.11, "HSE06": 1.13, "DD-PBE0": 1.13, "HISS": 1.12, "HSE06, relaxed": 1.17}, "barrier's_range_across_methods": {"eV": 0.06, "percent_of_their_mean": 5}, "zero-point_change_eV": 0.01, "rates": {"100 °C": {"prefactor_THz": 0.77, "log10_of_the_rate_per_second": {"HSE06": -3.4, "DD-PBE0": -3.4, "HISS": -3.2, "HSE06, relaxed": -3.9}, "range_in_decades": 0.7}, "250 °C": {"prefactor_THz": 0.85, "log10_of_the_rate_per_second": {"HSE06": 1.0, "DD-PBE0": 1.0, "HISS": 1.2, "HSE06, relaxed": 0.7}, "range_in_decades": 0.5}, "400 °C": {"prefactor_THz": 0.88, "log10_of_the_rate_per_second": {"HSE06": 3.5, "DD-PBE0": 3.5, "HISS": 3.6, "HSE06, relaxed": 3.2}, "range_in_decades": 0.4}}, "notes": ["At the saddle, in r²SCAN, the highest filled level lies over the conduction edge or within 0.3 eV of it, so in a larger cell the band may take its electrons."]}], "barriers_of_the_other_hops_that_were_found,_in_r²SCAN_at_the_lower_cutoff_eV": [1.27, 1.3, 1.41, 1.63], "notes": ["While its hops were searched, it settled 0.38 eV under the first search's lowest form, in r²SCAN, and they start from there.", "r²SCAN's search also met a minimum 0.29 eV under the start, with the defect 3.8 Å away and 13 of the atoms moved by over 0.5 Å. That may be a gain of the film's own.", "In r²SCAN, another charge's lowest form lies under the top of every hop that was found, so it may sooner change its charge. Doing so in place may take more."]}, {"charge": "0", "start": {"it_is": "a peroxide ion", "bonds": ["O–O at 1.476 Å"], "its_anions": [{"atom": "O", "its_metals_(and_how_many_O_each_has)": "Zn at 1.97 Å (5 O), In at 2.35 Å (6 O)", "Bader_charge_e": -0.66}, {"atom": "O", "its_metals_(and_how_many_O_each_has)": "In at 2.11 Å (5 O), In at 2.16 Å (6 O)", "Bader_charge_e": -0.75}]}, "other_charges'_lowest_forms,_with_electrons_at_the_conduction_edge": {"−1": {"away_Å": 6.5, "over_this_start,_with_that_move_but_no_barrier_eV": {"r²SCAN": -0.63, "HSE06": -0.25, "DD-PBE0": -0.56, "HISS": -0.43, "HSE06, relaxed": -0.5}}, "−2": {"away_Å": 6.5, "over_this_start,_with_that_move_but_no_barrier_eV": {"r²SCAN": -1.42, "HSE06": -1.55, "DD-PBE0": -2.19, "HISS": -2.24, "HSE06, relaxed": -1.67}}}, "search": "36 relaxations at neighbouring places, 13 NEBs and 18 saddles, some of which may be the same", "hops": [{"hop": "the O–O bond passes to another pair of O", "saddles_on_the_way": 3, "film's_change": {"furthest_move": "O by 2.00 Å", "move_over_0.5_Å": "2 O", "bonds_broken": "2 In–O", "bonds_made": "4 In–O"}, "saddle": {"its_unstable_mode_moves_most": "O", "bonds": ["O–O at 1.920 Å", "O–O at 1.904 Å"], "its_anions": [{"atom": "O", "its_metals_(and_how_many_O_each_has)": "In at 2.18 Å (6 O), In at 2.29 Å (6 O)", "Bader_charge_e": -0.66}, {"atom": "O", "its_metals_(and_how_many_O_each_has)": "Ga at 1.90 Å (5 O), In at 2.08 Å (5 O), In at 2.21 Å (6 O)", "Bader_charge_e": -1.07}, {"atom": "O", "its_metals_(and_how_many_O_each_has)": "Zn at 2.07 Å (5 O), In at 2.12 Å (6 O), In at 2.20 Å (6 O), In at 2.60 Å (6 O)", "Bader_charge_e": -1.04}], "moving_O's_metals": "In at 2.18 Å (6 O), In at 2.29 Å (6 O)", "atoms_within_3.5_Å_of_the_moving_O_xyz": "O 0.00 0.00 0.00; O 0.12 -1.12 -1.53; O -0.20 1.49 1.19; In -0.08 1.04 -1.91; In -2.12 0.53 0.66; In 1.78 1.98 0.79; O -2.22 1.09 -1.39; O 1.70 1.97 -1.36; Ga -0.05 0.82 2.96; O -1.76 -0.27 2.58; Zn -1.02 -2.78 -1.07; O 0.92 -0.76 2.96; In 2.01 -2.08 -1.47; Zn -0.65 -1.92 2.54; O -1.12 -3.00 1.03", "imaginary_wavenumber_cm⁻¹": 306}, "end": {"it_is": "a peroxide ion", "bonds": ["O–O at 1.508 Å"], "its_anions": [{"atom": "O", "its_metals_(and_how_many_O_each_has)": "In at 2.21 Å (6 O), In at 2.23 Å (6 O)", "Bader_charge_e": -0.67}, {"atom": "O", "its_metals_(and_how_many_O_each_has)": "Ga at 1.96 Å (5 O), In at 2.12 Å (5 O), In at 2.40 Å (6 O)", "Bader_charge_e": -0.79}]}, "end_over_the_start_eV": {"r²SCAN": 0.19, "HSE06": 0.28, "DD-PBE0": 0.28, "HISS": 0.4, "HSE06, relaxed": 0.26}, "barrier_eV": {"r²SCAN": 0.72, "HSE06": 1.12, "DD-PBE0": 1.15, "HISS": 1.5, "HSE06, relaxed": 1.11}, "barrier's_range_across_methods": {"eV": 0.78, "percent_of_their_mean": 70}, "zero-point_change_eV": -0.05, "other_saddles_that_slow_it": [{"over_r²SCAN's_highest_eV": {"r²SCAN": -0.07, "HSE06": -0.38, "DD-PBE0": -0.4, "HISS": -0.64}, "imaginary_wavenumber_cm⁻¹": 209, "zero-point_change_eV": -0.03, "prefactor_THz": {"100 °C": 3.9, "250 °C": 3.5, "400 °C": 3.3}}], "rates": {"100 °C": {"prefactor_THz": 4.7, "log10_of_the_rate_per_second": {"r²SCAN": 2.9, "HSE06": -2.5, "DD-PBE0": -2.8, "HISS": -7.6, "HSE06, relaxed": -2.4}, "range_in_decades": 10.5}, "250 °C": {"prefactor_THz": 3.6, "log10_of_the_rate_per_second": {"r²SCAN": 5.5, "HSE06": 1.8, "DD-PBE0": 1.5, "HISS": -1.9, "HSE06, relaxed": 1.8}, "range_in_decades": 7.5}, "400 °C": {"prefactor_THz": 3.2, "log10_of_the_rate_per_second": {"r²SCAN": 7.0, "HSE06": 4.1, "DD-PBE0": 3.9, "HISS": 1.3, "HSE06, relaxed": 4.2}, "range_in_decades": 5.8}}, "notes": ["Its rates count the other saddle given too, while the barrier and the prefactor beside them are those of r²SCAN's highest alone. A height over it is from single points at both saddles, as the search left them, with spin tested only at a narrow gap. Relaxed HSE06 takes HSE06's."]}], "barriers_of_the_other_hops_that_were_found,_in_r²SCAN_at_the_lower_cutoff_eV": [0.93, 1.02, 1.3, 1.31, 1.33, 1.35, 1.37, 2.1], "notes": ["r²SCAN's search also met a minimum 0.55 eV under the start, with the defect 3.4 Å away and 4 of the atoms moved by over 0.5 Å.", "In r²SCAN, HSE06, DD-PBE0, HISS and relaxed HSE06, another charge's lowest form lies under the top of every hop that was found, so it may sooner change its charge in a film that has free electrons. Doing so in place may take more."]}], "note_on_the_runs": "A run of rough relaxations has up to four, with the time of all and the steps of the longest.", "run_times": ["rough r²SCAN relaxations of a search, in our DFT code, 34 runs (169 atoms): 273 to 3,910 s each on 4 vCPUs (AMD EPYC, AMD EPYC 9755, Intel Xeon).", "rough r²SCAN bands, with their saddles and descents, in our DFT code, 82 runs (169 atoms): 256 to 9,868 s each on 4 vCPUs (AMD EPYC, AMD EPYC 9755, Intel Xeon).", "r²SCAN saddle search and single point, in our DFT code, 3 runs (169 atoms): 313 to 433 s each on 8 vCPUs (AMD EPYC, AMD EPYC 9755, Intel Xeon).", "single points in HSE06, DD-PBE0, HISS, with the search for lower states, in our DFT code, 6 runs (169 atoms): 40 to 53 s each on one H100.", "HSE06 saddle search and single point, in our DFT code, 3 runs (169 atoms): 30 to 34 s each on one H100.", "r²SCAN relaxation and single point, in our DFT code, 3 runs (169 atoms): 285 to 456 s each on 8 vCPUs (AMD EPYC 9755, Intel Xeon).", "HSE06 relaxation and single point, in our DFT code, 3 runs (169 atoms): 23 to 31 s each on one H100.", "the whole cell's rough r²SCAN force constants, by finite differences, in our DFT code, 6 runs (169 atoms): 177 to 217 s each on one H100.", "single points in r²SCAN, HSE06, DD-PBE0, HISS, with the search for lower states, in our DFT code, 2 runs (169 atoms): 44 to 45 s each on one H100."]}